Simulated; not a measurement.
{"series": "Single impacts of Xe at 6.8 eV on bare Pt(111), aimed at point 6 of an evenly scattered sequence", "what_changes": "the angle from the normal", "about": "These values are gathered from the members' own records, and the series may have further members that aren't given here. A pair of members is compared in the methods that have both. The methods disagree on it if two put it in opposite orders, each by more than any stated margin, and it's otherwise too close to tell if one is within that margin. Signs are counted likewise. A percentage is null where the mean size is within the margin. Agreement between methods doesn't show that they're right.", "quantities": [{"quantity": "the share of its energy that the projectile takes away, in %", "methods_and_checks": ["Each value is from one trajectory of a neutral atom into a slab at rest, by Born–Oppenheimer dynamics in VASP in the functional that is named. In r²SCAN this method passed our check against measured scattering and trapping of noble gases on Pt and W, which doesn't test damage or sputtering. The periodic cells are small, which can change what leaves and the damage. Such cells were tested against much larger ones with Ar, on a learned potential. Where either cell lost an atom off its top, both lost as many in about 70%. The counts of broken bonds differed by 28% of their mean. Bonds are judged by distance."], "members": [{"member": "30°", "note": "In r²SCAN: The Xe is reflected, and keeps 3.37 eV (49.5% of its energy). Nothing else leaves within 403 fs. No bond is left broken or new.", "r²SCAN": 49.5}, {"member": "45°", "note": "In r²SCAN: The Xe is reflected, and keeps 4.62 eV (67.9% of its energy). Nothing else leaves within 440 fs. No bond is left broken or new.", "r²SCAN": 67.9}]}, {"quantity": "the projectile's greatest depth beneath the host's highest atom, in Å", "methods_and_checks": ["Each value is from one trajectory of a neutral atom into a slab at rest, by Born–Oppenheimer dynamics in VASP in the functional that is named. In r²SCAN this method passed our check against measured scattering and trapping of noble gases on Pt and W, which doesn't test damage or sputtering."], "members": [{"member": "30°", "r²SCAN": -1.95}, {"member": "45°", "r²SCAN": -2.05}]}, {"quantity": "the greatest kinetic energy of any of the slab's atoms, in eV", "methods_and_checks": ["Each value is from one trajectory of a neutral atom into a slab at rest, by Born–Oppenheimer dynamics in VASP in the functional that is named. In r²SCAN this method passed our check against measured scattering and trapping of noble gases on Pt and W, which doesn't test damage or sputtering."], "members": [{"member": "30°", "r²SCAN": 2.19}, {"member": "45°", "r²SCAN": 1.21}]}, {"quantity": "the potential energy at the step with the greatest force on the projectile, in eV", "methods_and_checks": ["Single points in VASP on structures from one r²SCAN trajectory for each member, counted from the slab at rest and the projectile far away. All the methods share those structures, and what an impact leaves is partly chance, so their agreement doesn't make a jump between members a trend. No such energy has been checked against a measurement."], "members": [{"member": "30°", "r²SCAN": 3.24, "r²SCAN+rVV10": 2.92, "PBEsol": 2.76, "RPBE": 4.04}, {"member": "45°", "r²SCAN": 2.27, "r²SCAN+rVV10": 1.92, "PBEsol": 1.81, "RPBE": 2.98}], "agreement": {"margin": 0.2, "all methods": {"on_each_member's_sign": {"agree": 2, "disagree": 0}, "on_each_pair's_order": {"agree": 1, "disagree": 0}}, "r²SCAN+rVV10 against r²SCAN": {"on_each_member's_sign": {"agree": 2, "disagree": 0}, "on_each_pair's_order": {"agree": 1, "disagree": 0}, "mean_difference": -0.335, "mean_absolute_difference_as_percent_of_the_mean_size": 12.2, "mean_absolute_difference_in_changes_between_members_as_percent_of_their_mean_size": 3.1}, "PBEsol against r²SCAN": {"on_each_member's_sign": {"agree": 2, "disagree": 0}, "on_each_pair's_order": {"agree": 1, "disagree": 0}, "mean_difference": -0.47, "mean_absolute_difference_as_percent_of_the_mean_size": 17.1, "mean_absolute_difference_in_changes_between_members_as_percent_of_their_mean_size": 2.1}, "RPBE against r²SCAN": {"on_each_member's_sign": {"agree": 2, "disagree": 0}, "on_each_pair's_order": {"agree": 1, "disagree": 0}, "mean_difference": 0.755, "mean_absolute_difference_as_percent_of_the_mean_size": 27.4, "mean_absolute_difference_in_changes_between_members_as_percent_of_their_mean_size": 9.3}}}]}